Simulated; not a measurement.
{"formula": "Ti3Ni2Si3", "space_group": "Cmcm", "property": "Bader charges", "method": {"name": "r²SCAN, with Bader's analysis of the density", "program": "our DFT code", "known_error": "In our tests on over 100 crystals, our DFT code's and VASP's mean charges of an element differed by 0.01 e in the median, and by about 0.3 e at most, in perchlorates, where our DFT code's match a calculation with all the electrons."}, "notes": ["Sites are numbered by element in the order of the structure's list, and are given only where an element's atoms differ by 0.05 e or more.", "A Bader charge is not an oxidation state: in a salt it's usually smaller, and in an alloy it also counts how the atoms share the space.", "Our own script averages the atoms' charges, and gives any maximum of the density on a bond between two like atoms of a non-metal or metalloid to those atoms.", "Electrons between the atoms, as in an electride, count as an atom's unless the density has a maximum there."], "values": {"mean_charges_e": {"Ti": 1.34, "Ni": -0.93, "Si": -0.72}, "charges_of_unlike_sites_e": {"Si1": -1.21, "Si2": -0.48}, "mean_basin_volumes_Å3": {"Ti": 10.6, "Ni": 14.0, "Si": 16.1}}, "structure": {"cell": {"a": 3.698, "b": 9.543, "c": 12.271}, "sites": [["Ti", "4c", 0, 0.138, 0.25], ["Ti", "8f", 0, 0.4307, 0.1182], ["Ni", "8f", 0, 0.2779, 0.5886], ["Si", "4c", 0, 0.8473, 0.25], ["Si", "8f", 0, 0.1089, 0.0429]], "relaxed_in": "r²SCAN", "starting_structure": "a guess, made by putting other elements into another crystal's structure, and relaxing or resizing it with learned potentials"}, "ground_state": {"method": "r²SCAN", "program": "our DFT code", "energy_above_hull_meV_per_atom": 34, "magnetic_order": "none"}, "run_times": {"this_property": ["Our DFT code, r²SCAN single point with Bader charges (16 atoms, 480 k-points): 24 s on 16 vCPUs (AMD EPYC)."]}}